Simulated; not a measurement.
{"series": "Ordered monolayers: R = 1H,1H,2H,2H-perfluorodecyl; Si(110), with one H on each top Si atom; 3.19 molecules per nm²", "what_changes": "the head", "about": "These values are gathered from the members' own records, and the series may have further members that aren't given here. A pair of members is compared in the methods that have both. The methods disagree on it if two put it in opposite orders, each by more than any stated margin, and it's otherwise too close to tell if one is within that margin. Signs are counted likewise. A percentage is null where the mean size is within the margin. Agreement between methods doesn't show that they're right.", "quantities": [{"quantity": "the energy of the equation, per molecule, in eV", "methods_and_checks": ["Plane-wave PAW DFT in VASP 6.6.1, at 0 K with no vibrations. rev-vdW-DF2 relaxed the structures, and r²SCAN+rVV10, optB88-vdW and BEEF-vdW are single points on those. These calculations missed our marks against measured monolayers, as their changes of work function are off by 69 to 87%, mostly too negative, and their energies are unchecked. A second, harder search of 55 random layers found a packing over 0.1 eV lower for 3 of them, by up to 0.3 eV (16%). It moved their changes of work function, which depend strongly on the packing, by about 0.14 eV (12%) on average, and by up to 1.6 eV."], "members": [{"member": "Si–H* + R–CH=CH₂ → Si–CH₂CH₂R*", "rev-vdW-DF2": -2.06, "r²SCAN+rVV10": -2.28, "optB88-vdW": -2.53, "BEEF-vdW": -2.01}, {"member": "Si–H* + R–C≡CH → Si–CH=CHR*", "rev-vdW-DF2": -2.66, "r²SCAN+rVV10": -2.88, "optB88-vdW": -3.11, "BEEF-vdW": -2.68}], "agreement": {"margin": 0.1, "all methods": {"on_each_member's_sign": {"agree": 2, "disagree": 0}, "on_each_pair's_order": {"agree": 1, "disagree": 0}}, "r²SCAN+rVV10 against rev-vdW-DF2": {"on_each_member's_sign": {"agree": 2, "disagree": 0}, "on_each_pair's_order": {"agree": 1, "disagree": 0}, "mean_difference": -0.22, "mean_absolute_difference_as_percent_of_the_mean_size": 9.3, "mean_absolute_difference_in_changes_between_members_as_percent_of_their_mean_size": 0.0}, "optB88-vdW against rev-vdW-DF2": {"on_each_member's_sign": {"agree": 2, "disagree": 0}, "on_each_pair's_order": {"agree": 1, "disagree": 0}, "mean_difference": -0.46, "mean_absolute_difference_as_percent_of_the_mean_size": 19.5, "mean_absolute_difference_in_changes_between_members_as_percent_of_their_mean_size": 3.3}, "BEEF-vdW against rev-vdW-DF2": {"on_each_member's_sign": {"agree": 2, "disagree": 0}, "on_each_pair's_order": {"agree": 1, "disagree": 0}, "mean_difference": 0.015, "mean_absolute_difference_as_percent_of_the_mean_size": 1.5, "mean_absolute_difference_in_changes_between_members_as_percent_of_their_mean_size": 11.7}}}, {"quantity": "the change of work function, in eV", "methods_and_checks": ["Plane-wave PAW DFT in VASP 6.6.1, at 0 K with no vibrations. rev-vdW-DF2 relaxed the structures, and r²SCAN+rVV10, optB88-vdW and BEEF-vdW are single points on those. These calculations missed our marks against measured monolayers, as their changes of work function are off by 69 to 87%, mostly too negative, and their energies are unchecked. A second, harder search of 55 random layers found a packing over 0.1 eV lower for 3 of them, by up to 0.3 eV (16%). It moved their changes of work function, which depend strongly on the packing, by about 0.14 eV (12%) on average, and by up to 1.6 eV."], "members": [{"member": "Si–H* + R–CH=CH₂ → Si–CH₂CH₂R*", "rev-vdW-DF2": 0.61, "r²SCAN+rVV10": 0.62, "optB88-vdW": 0.61, "BEEF-vdW": 0.62}, {"member": "Si–H* + R–C≡CH → Si–CH=CHR*", "rev-vdW-DF2": 0.27, "r²SCAN+rVV10": 0.26, "optB88-vdW": 0.28, "BEEF-vdW": 0.3}], "agreement": {"margin": 0.3, "all methods": {"on_each_member's_sign": {"agree": 1, "disagree": 0, "too_close_to_tell": 1}, "on_each_pair's_order": {"agree": 1, "disagree": 0}}, "r²SCAN+rVV10 against rev-vdW-DF2": {"on_each_member's_sign": {"agree": 1, "disagree": 0, "too_close_to_tell": 1}, "on_each_pair's_order": {"agree": 1, "disagree": 0}, "mean_difference": 0.0, "mean_absolute_difference_as_percent_of_the_mean_size": 2.3, "mean_absolute_difference_in_changes_between_members_as_percent_of_their_mean_size": 5.9}, "optB88-vdW against rev-vdW-DF2": {"on_each_member's_sign": {"agree": 1, "disagree": 0, "too_close_to_tell": 1}, "on_each_pair's_order": {"agree": 1, "disagree": 0}, "mean_difference": 0.005, "mean_absolute_difference_as_percent_of_the_mean_size": 1.1, "mean_absolute_difference_in_changes_between_members_as_percent_of_their_mean_size": 2.9}, "BEEF-vdW against rev-vdW-DF2": {"on_each_member's_sign": {"agree": 1, "disagree": 0, "too_close_to_tell": 1}, "on_each_pair's_order": {"agree": 1, "disagree": 0}, "mean_difference": 0.02, "mean_absolute_difference_as_percent_of_the_mean_size": 4.5, "mean_absolute_difference_in_changes_between_members_as_percent_of_their_mean_size": 5.9}}}]}